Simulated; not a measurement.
{"film": "amorphous In–Ga–Zn oxide (In:Ga:Zn = 5:1:3)", "defect": "one added F", "series": "Added F atoms in amorphous In–Ga–Zn oxide (In:Ga:Zn = 5:1:3), from site to site", "method": "Plane-wave PAW DFT in our DFT code, at the one k-point (¼, ¼, ¼) and at the film's own fixed lattice. r²SCAN found the structures, with the middle of a smooth cutoff at 330 eV in the searches and then at 540 eV. HSE06, DD-PBE0 and HISS are single points at those structures, at 510 eV. DD-PBE0 has 1/ε∞ = 0.255 of exact exchange, by the film's calculated ε∞, and HISS is a double range-separated hybrid. An even number of electrons was relaxed without spin, and then tested for a lower magnetic state in r²SCAN, but not in the hybrids. \"HSE06, relaxed\" is no single point, but has each structure converged again in HSE06. At each charge DFT relaxed starting structures about the site. Where a first round of those gave a form of the wanted sort, with an even number of electrons, a learned potential proposed more. The lowest form of that sort was taken, which needn't be the lowest in the cell. Where hops were searched, it then settled, step by step, into any lower minimum that it reaches with its charge kept, either over less than 0.2 eV or, if that minimum is no hop away, by a way no higher than its lowest hop. The film wasn't annealed about it. Only the ion F⁻ was searched, between the film's atoms or in the place of an O that it pushes out. The first starts lay within about 3.5 Å of the chosen O, and were followed wherever they relaxed to. A hop moves the defect by over 1.5 Å, or changes which anions are bonded to each other. It keeps its charge all the way, and in r²SCAN has a barrier back of at least 0.15 eV. Ways on which the charge leaves for a band weren't aimed at, and don't count. A move of under 2.5 Å counts only if the ion both loses a metal and gains one. Changing places with an O was hardly searched. A hop may only cross the void that it's in, and leaving that can take several times as much, so the lowest doesn't show how mobile it is. A hop's barrier is r²SCAN's highest saddle over the start, with no zero-point energy or correction for images. Where it has several, those within 0.1 eV of that one were tested too, and some lower ones, as where its prefactor is large. Its rate adds the waiting time over any of them that lengthens the wait by a quarter or more in some method. An untested one may still be the slowest. A rate is along that one way, and counts no time in any minimum but the start. A hop's end may fall further. A single hop may be undone, so these aren't the activation energies of diffusion. Climbing-image nudged elastic bands (NEBs) ran towards the likeliest neighbouring minima. A saddle was sought at each hump, and any that converged was relaxed down both sides, until saddles, or NEBs with no hump, joined the two ends, or a few rounds had run. The lowest hops found are given, with each sort of end in turn. Rates are from harmonic transition-state theory with quantum modes and no thermal expansion, times Skodje and Truhlar's tunnelling factor for a parabolic barrier. A prefactor is one saddle's rate divided by exp(−barrier/kT), so it includes the zero-point energy, which the barrier leaves out. Every method's rate has r²SCAN's prefactor, in which any other mode within 15 cm⁻¹ of zero counts as 15. The modes are the whole cell's, at the lower cutoff. Structures and charges are r²SCAN's. A way that was still unjoined after a few rounds of NEBs was dropped, unless those put it under every joined hop, in which case more were run. In, Ga and Zn count as bonded to O, F or N within 2.65, 2.35 and 2.5 Å, and to Cl within 0.35 more. Two anions are bonded within 2.1 Å, or 2.3 with Cl. A metal's count of O leaves out an added O₂. Its bond to O is broken or made if it passes that length by 0.15 Å on both sides.", "film's_making": "The film is modelled by 6 cubic, periodic and stoichiometric cells of 168 atoms, with no surface and no hydrogen of their own. A learned potential cooled each from a melt, at 10 K/ps from 1,900 to 700 K, at no pressure. 2 more of this film's cells were dropped for beginning to crystallise. r²SCAN relaxed the cells to zero pressure, though a cube keeps a shear stress of about 1 GPa, and aged them: it put a vacancy (neutral, and +2) or a proton at each O, or a hydride beside each metal atom, relaxed, undid that and relaxed again, and kept any form that was over 0.04 eV lower with no O–O or metal–metal bond. A wider search can still find lower ones. A sputtered or ALD film isn't made so, and its structure may differ.", "known_errors": "At 14 sites of seven such defects in two compositions, r²SCAN's search was repeated with about twice the starts and paths. Two, of F and Cl in an O's place, found lower starts and hadn't ended. Of the others' 14 lowest barriers, eight stayed within 0.05 eV, and six fell, by 3 to 23%, so a lower hop is often missed. Converged again in cells four times as large, in r²SCAN at the lower cutoff, 13 barriers moved by 0.06 eV (root mean square; 4% of their mean), and one of them by about 20%. Another, which moves 26 atoms, didn't converge there. At the same structures, 94 r²SCAN barriers, none of them O₂'s, differed in VASP by 0.05 eV (root mean square; 4% of their mean), and the oxide ion's by 9%. Against the RPA at the same structures, 131 barriers of F, Cl, N₂ and the oxide ion differed by 8% in r²SCAN, 4% in HSE06, 5% in DD-PBE0 and 14% in HISS (root mean squares, over their mean of 1.3 eV). These defects' prefactors weren't tested, and nor was the harmonic approximation.", "lab_check": "We know of no measured barrier or rate that is surely this defect's, so these values are unchecked.", "cell": {"atoms": "In40 Ga8 Zn24 O96", "side_Å": 12.89, "film's_density_g/cm³": 6.31}, "site": "cell 6, site 122, an O that was chosen at random, apart from its cell's others", "charges": [{"charge": "−1", "start": {"it_is": "a fluoride ion", "its_anions": [{"atom": "F", "its_metals_(and_how_many_O_each_has)": "Zn at 2.00 Å (3 O), In at 2.24 Å (5 O), In at 2.58 Å (5 O)", "Bader_charge_e": -0.8}]}, "search": "21 relaxations at neighbouring places, 27 NEBs and 25 saddles, some of which may be the same", "hops": [{"hop": "F moves to another place", "its_move_Å": 2.93, "its_metals": {"kept": "none", "lost": "In2Zn", "gained": "InZn2"}, "saddles_on_the_way": 1, "film's_change": {"furthest_move": "F by 2.93 Å", "move_over_0.5_Å": "1 F and 4 O", "bonds_broken": "2 In–O and 2 Zn–O", "bonds_made": "1 In–O and 2 Zn–O"}, "saddle": {"its_unstable_mode_moves_most": "F", "its_anions": [{"atom": "F", "its_metals_(and_how_many_O_each_has)": "Zn at 1.98 Å (4 O), In at 2.13 Å (5 O)", "Bader_charge_e": -0.79}], "atoms_within_3.5_Å_of_the_moving_F_xyz": "F 0.00 0.00 0.00; Zn -1.22 0.82 1.32; In -0.10 -2.08 0.42; O 0.05 2.37 1.00; O 0.16 -0.29 -2.56; O 1.54 -1.58 1.62; O -2.07 -1.48 1.01; Zn 1.91 0.30 -2.13; O 1.79 2.09 -1.23; O -0.46 0.24 3.04; Zn 0.03 2.99 -0.91; O 1.55 -2.50 -1.08; Ga 1.31 -0.27 2.85; O -2.86 1.57 0.56; In 2.24 2.30 0.92; O -1.34 -2.93 -1.29", "imaginary_wavenumber_cm⁻¹": 44}, "end": {"it_is": "a fluoride ion", "its_anions": [{"atom": "F", "its_metals_(and_how_many_O_each_has)": "Zn at 2.11 Å (4 O), In at 2.26 Å (6 O), Zn at 2.30 Å (4 O)", "Bader_charge_e": -0.82}]}, "end_over_the_start_eV": {"r²SCAN": 0.11, "HSE06": 0.19, "DD-PBE0": 0.19, "HISS": 0.33, "HSE06, relaxed": 0.19}, "barrier_eV": {"r²SCAN": 0.33, "HSE06": 0.36, "DD-PBE0": 0.37, "HISS": 0.47}, "barrier's_range_across_methods": {"eV": 0.13, "percent_of_their_mean": 35}, "zero-point_change_eV": -0.03, "rates": {"100 °C": {"prefactor_THz": 3.3, "log10_of_the_rate_per_second": {"r²SCAN": 8.0, "HSE06": 7.6, "DD-PBE0": 7.6, "HISS": 6.2}, "range_in_decades": 1.8}, "250 °C": {"prefactor_THz": 2.8, "log10_of_the_rate_per_second": {"r²SCAN": 9.2, "HSE06": 9.0, "DD-PBE0": 8.9, "HISS": 7.9}, "range_in_decades": 1.3}, "400 °C": {"prefactor_THz": 2.6, "log10_of_the_rate_per_second": {"r²SCAN": 9.9, "HSE06": 9.7, "DD-PBE0": 9.7, "HISS": 8.9}, "range_in_decades": 1.0}}, "notes": ["At the saddle, a run in relaxed HSE06 failed."]}, {"hop": "F moves to another place", "its_move_Å": 3.87, "its_metals": {"kept": "In", "lost": "InZn", "gained": "In2"}, "saddles_on_the_way": 3, "at_the_highest": "a rearrangement on the way", "film's_change": {"furthest_move": "F by 3.87 Å", "move_over_0.5_Å": "1 F, 4 O and 1 In", "bonds_broken": "3 In–O and 2 Zn–O", "bonds_made": "2 In–O and 2 Zn–O"}, "saddle": {"its_unstable_mode_moves_most": "In", "its_anions": [{"atom": "F", "its_metals_(and_how_many_O_each_has)": "In at 2.09 Å (4 O), In at 2.34 Å (5 O), In at 2.47 Å (6 O), In at 2.57 Å (4 O)", "Bader_charge_e": -0.8}], "atoms_within_3.5_Å_of_the_moving_F_xyz": "F 0.00 0.00 0.00; In 1.02 1.68 -0.73; In 0.40 -2.30 0.06; In -1.82 -0.08 -1.67; O 0.81 1.36 1.94; O -0.35 -1.71 -1.80; In -0.78 0.18 2.45; O -0.85 1.96 -1.71; O -0.98 -1.86 1.81; O -2.77 0.54 0.12; O 1.85 -1.50 1.52; Zn 2.36 0.25 2.32; O 1.31 0.68 -3.03", "imaginary_wavenumber_cm⁻¹": 62}, "end": {"it_is": "a fluoride ion", "its_anions": [{"atom": "F", "its_metals_(and_how_many_O_each_has)": "In at 2.13 Å (5 O), In at 2.27 Å (5 O), In at 2.28 Å (6 O)", "Bader_charge_e": -0.81}]}, "end_over_the_start_eV": {"r²SCAN": 0.4, "HSE06": 0.34, "DD-PBE0": 0.33, "HISS": 0.26, "HSE06, relaxed": 0.33}, "barrier_eV": {"r²SCAN": 1.07, "HSE06": 1.15, "DD-PBE0": 1.16, "HISS": 1.36, "HSE06, relaxed": 1.12}, "barrier's_range_across_methods": {"eV": 0.29, "percent_of_their_mean": 24}, "zero-point_change_eV": -0.05, "other_saddles_that_slow_it": [{"over_r²SCAN's_highest_eV": {"r²SCAN": -0.11, "HSE06": -0.25, "DD-PBE0": -0.25, "HISS": -0.35}, "imaginary_wavenumber_cm⁻¹": 58, "zero-point_change_eV": -0.01, "prefactor_THz": {"100 °C": 5.3, "250 °C": 5.0, "400 °C": 4.8}}], "rates": {"100 °C": {"prefactor_THz": 39.0, "log10_of_the_rate_per_second": {"r²SCAN": -1.0, "HSE06": -2.0, "DD-PBE0": -2.1, "HISS": -4.8, "HSE06, relaxed": -1.5}, "range_in_decades": 3.8}, "250 °C": {"prefactor_THz": 32.0, "log10_of_the_rate_per_second": {"r²SCAN": 3.0, "HSE06": 2.4, "DD-PBE0": 2.3, "HISS": 0.4, "HSE06, relaxed": 2.7}, "range_in_decades": 2.5}, "400 °C": {"prefactor_THz": 30.0, "log10_of_the_rate_per_second": {"r²SCAN": 5.1, "HSE06": 4.8, "DD-PBE0": 4.8, "HISS": 3.3, "HSE06, relaxed": 5.1}, "range_in_decades": 1.8}}, "notes": ["Its rates count the other saddle given too, while the barrier and the prefactor beside them are those of r²SCAN's highest alone. A height over it is from single points at both saddles, as the search left them, with spin tested only at a narrow gap. Relaxed HSE06 takes HSE06's."]}], "barriers_of_the_other_hops_that_were_found,_in_r²SCAN_at_the_lower_cutoff_eV": [1.15, 1.22, 1.66, 1.68], "notes": ["r²SCAN's search also met a minimum 0.68 eV under the start, with the defect 5.6 Å away and 2 of the atoms moved by over 0.5 Å."]}], "note_on_the_runs": "A run of rough relaxations has up to four, with the time of all and the steps of the longest.", "run_times": ["rough r²SCAN relaxations of a search, in our DFT code, 6 runs (169 atoms): 111 to 2,817 s each on 4 vCPUs (AMD EPYC, Intel Xeon).", "rough r²SCAN bands, with their saddles and descents, in our DFT code, 27 runs (169 atoms): 196 to 8,469 s each on 4 vCPUs (AMD EPYC, AMD EPYC 9755, Intel Xeon).", "r²SCAN saddle search and single point, in our DFT code, 2 runs (169 atoms): 302 to 305 s each on 8 vCPUs (AMD EPYC, AMD EPYC 9755).", "single points in HSE06, DD-PBE0, HISS, with the search for lower states, in our DFT code, 4 runs (169 atoms): 39 to 83 s each on one H100.", "r²SCAN relaxation and single point, in our DFT code, 2 runs (169 atoms): 259 to 619 s each on 8 vCPUs (AMD EPYC 9755, Intel Xeon).", "HSE06 relaxation and single point, in our DFT code, 2 runs (169 atoms): 23 s each on one H100.", "the whole cell's rough r²SCAN force constants, by finite differences, in our DFT code, 4 runs (169 atoms): 198 to 224 s each on one H100.", "HSE06 saddle search and single point, in our DFT code (169 atoms): 34 s on one H100.", "single points in r²SCAN, HSE06, DD-PBE0, HISS, with the search for lower states, in our DFT code, 2 runs (169 atoms): 52 to 73 s each on one H100."]}